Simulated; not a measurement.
{"formula": "Sr7NbSi2N9", "space_group": "P2_1/m", "property": "elastic stiffness", "method": {"name": "r²SCAN, from the stresses under strains of about 1% with the atoms relaxed, at 0 K", "program": "dft", "known_error": "In our tests of r²SCAN on semiconductors and insulators without moments, the bulk modulus was typically 6% from the measured one (167 crystals), and the shear modulus 4%, mostly too high (57)."}, "notes": ["The constants are the independent ones, in Voigt's notation, with x along a and y in the plane of a and b.", "The first three moduli are a polycrystal's, as Hill's means of Reuss's and Voigt's bounds, and they give the sound speeds and the Debye temperature. The hydrostatic bulk modulus is a single crystal's, in the limit of zero pressure. The minimum conductivity is Cahill's estimate of what vibrations alone would carry in the same solid fully disordered, at high temperature, and isn't the crystal's.", "An elastically stable crystal can still have unstable vibrations.", "The remaining notes are on the crystal's structure and ground state.", "The gap in r²SCAN is typically 20 to 30% too narrow, by our tests."], "values": {"bulk_modulus_GPa": 92.4, "shear_modulus_GPa": 50.7, "young_modulus_GPa": 129, "poisson_ratio": 0.27, "elastically_stable": true, "elastic_constants_GPa": {"C11": 157, "C12": 53.3, "C13": 76.1, "C22": 177, "C23": 39.9, "C33": 169, "C44": 41.2, "C55": 60.6, "C66": 49.6, "C15": -13.4, "C25": 7.7, "C35": -27.6, "C46": 0.4}, "density_g_per_cm3": 4.73, "hydrostatic_bulk_modulus_GPa": 91.4, "bulk_modulus_bounds_GPa": [91.4, 93.4], "shear_modulus_bounds_GPa": [48.9, 52.5], "universal_anisotropy_index": 0.39, "bulk_over_shear_modulus": 1.82, "young_moduli_along_x_y_z_GPa": [115, 154, 122], "linear_compressibilities_along_x_y_z_per_TPa": [3.44, 3.66, 3.85], "longitudinal_sound_speed_km_per_s": 5.81, "transverse_sound_speed_km_per_s": 3.27, "mean_sound_speed_km_per_s": 3.64, "debye_temperature_K": 427, "minimum_lattice_thermal_conductivity_W_per_m_K": 1.1}, "structure": {"cell": {"a": 6.382, "b": 10.314, "c": 9.473, "beta": 90.46}, "sites": [["Sr", "2e", 0.1007, 0.25, 0.205], ["Sr", "4f", 0.0721, 0.5824, 0.1676], ["Sr", "4f", 0.2486, 0.0796, 0.5068], ["Sr", "4f", 0.431, 0.5521, 0.8312], ["Nb", "2e", 0.7163, 0.25, 0.438], ["Si", "2e", 0.3265, 0.25, 0.9334], ["Si", "2e", 0.5402, 0.25, 0.7193], ["N", "2e", 0.2608, 0.25, 0.7461], ["N", "2e", 0.4577, 0.25, 0.3376], ["N", "2e", 0.6067, 0.25, 0.9045], ["N", "4f", 0.1257, 0.605, 0.6521], ["N", "4f", 0.2357, 0.1066, 0.0127], ["N", "4f", 0.3682, 0.616, 0.3709]], "relaxed_in": "r²SCAN", "starting_structure": "a guess, made by putting other elements into another crystal's structure, and relaxing or resizing it with learned potentials"}, "ground_state": {"method": "r²SCAN", "program": "dft", "energy_above_hull_meV_per_atom": 0, "magnetic_order": "none"}, "run_times": {"this_property": ["r²SCAN relaxation in a fixed cell for the elastic constants, 9 runs (38 atoms, 36 k-points): from 36 s to 55 s (both of those: 5 steps) on 16 vCPUs (AMD EPYC), summing to 6.6 min."]}}